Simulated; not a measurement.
{"formula": "Y3SbO3", "space_group": "C2/m", "property": "orbital make-up of the electronic states", "method": {"name": "r²SCAN, with Löwdin's projections of the states", "program": "our DFT code", "known_error": "In our tests on 61 crystals, our DFT code and VASP agreed within 0.05 eV on a centre and 1 point on a share nine times in ten, but another choice of orbitals often changes a share by 10 to 60% of itself, and typically moves a centre by 0.1 eV, or by 0.3 for an early metal's d and 0.7 for a metal's p."}, "notes": ["Our DFT code projects the states on free atoms' orbitals, made orthogonal by Löwdin's method, and our own script averages over energy, so counts and shares are approximate.", "A shell's centre is the mean energy of the middle 80% of its filled states, over all its element's atoms, and its marks are the means around their 10% and 90% points. Its count includes its share of the bonds, so a formally empty shell has one too.", "What a shell has below the lowest energy that is counted, as in the 2s bands of N, O and F, is left out, so its count can be short.", "Energies are from the valence-band top, and states are counted down to −12 eV, or −17 for Sb 5s. A shell may have gaps between its marks, so its centre is a mean and needn't be a level. Weight in a distant band can pull a mark far out, and the centre too.", "The shares of the highest filled and the lowest empty state are means over any states that are degenerate with them. Those within 0.3 eV can differ, since a flatter band nearby can outweigh that state.", "The rest of the states lies in shells that aren't named, such as most elements' outer s, or in no orbital, as between the atoms. Most metals' empty p shells aren't projected on, so their neighbours' counts and shares take in part of that weight.", "The d shell of Y is wide enough to take in part of the neighbours' states, so its weight in the filled states can be too high.", "These states are calculated without spin–orbit coupling, which would split Sb 5p."], "structure": {"cell": {"a": 13.067, "b": 3.856, "c": 11.702, "beta": 118.43}, "sites": [["Y", "4i", 0.1204, 0, 0.4419], ["Y", "4i", 0.1285, 0, 0.9009], ["Y", "4i", 0.3431, 0, 0.793], ["Sb", "4i", 0.3813, 0, 0.3189], ["O", "4i", 0.0629, 0, 0.1924], ["O", "4i", 0.3108, 0, 0.5913], ["O", "4i", 0.3363, 0, 0.9851]], "relaxed_in": "r²SCAN", "starting_structure": "a guess, made by putting other elements into another crystal's structure, and relaxing or resizing it with learned potentials"}, "values": {"filled_shells": {"Y 4d": {"electrons_per_atom": 1.4, "centre_eV": -5.03, "lower_mark_eV": -7.3, "upper_mark_eV": -1.8}, "Sb 5s": {"electrons_per_atom": 1.5, "centre_eV": -9.49, "lower_mark_eV": -10.1, "upper_mark_eV": -7.3}, "Sb 5p": {"electrons_per_atom": 4.0, "centre_eV": -2.45, "lower_mark_eV": -4.2, "upper_mark_eV": -1.1}, "O 2p": {"electrons_per_atom": 4.9, "centre_eV": -5.52, "lower_mark_eV": -6.4, "upper_mark_eV": -4.4}}, "shares_within_0.3_eV_of_the_valence_band_top_percent": {"Sb 5p": 65, "Y 4d": 28, "O 2p": 5, "the rest": 2}, "shares_within_0.3_eV_of_the_conduction_band_bottom_percent": {"Y 4d": 77, "O 2p": 4, "Sb 5p": 1, "the rest": 17}, "shares_of_the_highest_filled_state_percent": {"Sb 5p": 65, "Y 4d": 28, "O 2p": 6, "the rest": 1}, "shares_of_the_lowest_empty_state_percent": {"Y 4d": 77, "O 2p": 5, "Sb 5p": 1, "the rest": 16}}, "ground_state": {"method": "r²SCAN", "program": "our DFT code", "energy_above_hull_meV_per_atom": 39, "magnetic_order": "none"}, "notes_on_the_results": {"notes": ["The remaining notes are on the crystal's structure and ground state.", "At its size, the gap in r²SCAN is typically 20 to 40% too narrow, by our tests, and can be under half the real one."]}, "run_times": {"this_property": ["Our DFT code, r²SCAN single point with density of states (14 atoms, 8×8×8 k-mesh, 15×15×15 k-mesh for the density of states): 1.8 min on 16 vCPUs (AMD EPYC)."]}}